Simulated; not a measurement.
{"formula": "Cs2Y2Bi2S", "space_group": "I4/mmm", "property": "plasma frequency and Fermi velocity", "method": {"name": "r²SCAN+rVV10", "program": "The DFT code and BoltzTraP2 26.3.1", "known_error": "In our tests on 28 metals, its plasma frequencies missed the measured ones by 13% in the median and were mostly too high, most of all in the magnets Fe and FeSn, at 1.7 and 2.6 times the measured."}, "notes": ["BoltzTraP2 interpolated the bands from 212 irreducible k-points. The sums over the Fermi surface are at 300 K, without spin–orbit coupling. The plasma frequency is Drude's, unscreened. All electrons are taken to have one mean free path λ, which isn't calculated. Correlations that make electrons heavier are left out."], "caution": "Some of these results are doubtful; see the notes after them.", "values": {"plasma_frequency_eV": 1.17, "rms_fermi_velocity_1e5_m_per_s": 2.57, "resistivity_times_mean_free_path_1e-16_ohm_m2": 109, "lowest_plasma_frequency_eV": 0.65, "highest_plasma_frequency_eV": 1.35, "resistivity_times_mean_free_path_along_best_axis_1e-16_ohm_m2": 89.6, "resistivity_times_mean_free_path_along_worst_axis_1e-16_ohm_m2": 194}, "structure": {"cell": {"a": 5.274, "c": 19.45}, "sites": [["Cs", "4e", 0, 0, 0.1828], ["Y", "4c", 0, 0.5, 0], ["Bi", "4e", 0, 0, 0.3949], ["S", "2a", 0, 0, 0]], "relaxed_in": "r²SCAN+rVV10", "starting_structure": "a guess, made by putting other elements into another crystal's structure, and relaxing or resizing it with learned potentials"}, "ground_state": {"method": "r²SCAN+rVV10", "program": "dft", "energy_above_hull_meV_per_atom": 0, "magnetic_order": "none"}, "notes_on_the_results": {"notes": ["The plasma frequency is 1.35 eV in the ab plane and 0.65 along c, with a root mean square of 1.17. On their own k-mesh, these sums have 0.30 states per eV and atom at the Fermi level.", "The resistivity times λ is 89.6 × 10⁻¹⁶ Ω m² in the ab plane and 194 along c, with a harmonic mean of 109.", "In this method it has few carriers, whose number rests on a slight overlap of the bands, so these figures are only rough.", "The remaining notes are on the crystal's structure and ground state.", "Spin–orbit coupling takes the ground state's density of states at the Fermi level from 0.28 to 0.11 per eV per atom."]}, "run_times": {"this_property": ["r²SCAN+rVV10 single point with band energies (7 atoms, 243 k-points, bands at 46 k-points): 20 s on 4 vCPUs (Intel Xeon).", "r²SCAN+rVV10 single point with band energies, 4 runs (7 atoms, 243 k-points): from 10 s (bands at 87 k-points) to 22 s (bands at 212 k-points) on 16 vCPUs (Intel Xeon), summing to 58 s.", "BoltzTraP2, band interpolation and Boltzmann transport, 3 runs (7 atoms, 4 bands): from 3 s (46 irreducible k-points) to 3 s (212 irreducible k-points) on 4 vCPUs (AMD EPYC), summing to 9 s.", "Together these used 17 vCPU-minutes."]}}